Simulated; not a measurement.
{"reaction": "MoCl5 + SiF(OSiH3)3 → MoCl4F + SiCl(OSiH3)3", "site": "SiF(OSiH3)3 stands for a fluoride. The surface is silica.", "what": "Exchange. It breaks Mo–Cl and Si–F, and makes Mo–F and Si–Cl.", "about": "In area-selective deposition, unwanted growth often starts at a few sites or flaws of the surface that should stay bare. This is one first reaction at such a site, of a precursor, a fragment of one, an inhibitor, a co-reactant or a by-product. The second reactant is a small molecule that stands for one site of a surface, and its other groups only cap the bonds that would go on into the solid. It's free in the gas, so it lacks the solid's stiffness, crowding and neighbouring sites, and a cap that bends round and binds can set a value or a trend. Each molecule is taken as a monomer, though some dimerise, as many of Al's do. The entropies and rates are those of two free molecules, so they don't give a chance of sticking to a surface. The reaction was listed by rule, so the same pair may react faster in another way, and its molecules may never have been made. A complex may be held by a cap, and needn't be the lowest. Formulas show which atoms were joined at the start, and no multiple bonds.", "method": {"program": "PySCF 2.15.1, in Gaussian basis sets with density fitting. Elements beyond Kr have scalar-relativistic core potentials, and lighter ones no relativity.", "search": "The learned potential OrbMol-v2 searched each molecule's shapes, conformers and spins. It sought the path from random guesses with the bonds half made, and by drawing the free molecules together, and followed each saddle down on both sides. Isomers of one complex are taken to interconvert freely.", "structures": "The lowest few forms of each molecule and the lowest path's saddles were relaxed in ωB97X-D3(BJ), in def2-TZVP with def2-SVP on C and H. So were that path's intermediates, and the reactants' complex and the deepest one where the potential binds them by over 34 kJ/mol, in one whole spin. That functional also gave the harmonic vibrations (by finite differences), the dipoles, the Mayer bond orders and the Hirshfeld charges, whose free atoms are spherical, spin-restricted Hartree–Fock ones.", "energies": "Single points on those structures in def2-TZVPD, with no counterpoise correction. ωB97M-V is the main method, and each molecule has the spin that is lowest in it. Open shells are unrestricted, and so is a singlet saddle, pair's complex or molecule with a partly filled d shell, where ωB97X-D3(BJ) finds that lower. Those states were tested for stability only in that functional, from which the others start. The d⁰ molecules of Cr, Ru and Os were tested too, unless a doubt says otherwise, but are taken as open shells only where all four functionals prefer that by 8 kJ/mol or more, since exact exchange favours it. Other singlet molecules are restricted and untested. r²SCAN has no exact exchange, and usually puts barriers too low. Spin–orbit coupling is left out, but for the levels of free O, OH and halogen atoms, which are from separate first-order PBE0 runs in our DFT code.", "CCSD(T)": "On restricted Hartree–Fock orbitals with a frozen core, in def2-TZVPP, plus MP2's change on going to def2-QZVPP. It isn't extrapolated to a complete basis. Transition metals' outer s and p shells, and the d shells of Ga to Br and In to I, are correlated in these valence bases with no counterpoise correction, which overbinds their saddles and complexes (by up to 26 kJ/mol, or 39%, in a few tests in MP2).", "thermal_terms": "Ideal gases at 1 bar, of rigid rotors with unscaled harmonic vibrations, each in one conformer. The entropy of modes under about 100 cm⁻¹ is damped by Grimme's formula. All the methods share these terms.", "rates": "Transition-state theory from the free reactants over each saddle, with Eckart's tunnelling. That is in series with their meeting, as hard spheres 5 Å across, and with the products' parting, by detailed balance with such a meeting (or for a single product, with its falling apart at kT/h). They're forward rates, in the limit of high pressure, with any complex in a steady state. An error of 10 kJ/mol changes one eightfold at 300 °C. The shared entropies' error can be tenfold too, and isn't in the spread."}, "known_errors": ["Against measurements on small molecules, ωB97M-V missed three of our five marks. Its reaction enthalpies are off by 7 kJ/mol on average (8%) in 27 cases with no transition metal, which passed, and by 20 (24%) in 14 with one, which missed. Its 16 rates of abstraction are off threefold on average, which passed. Its 12 other rates are off twentyfold, and their changes between like cases by 106%, which missed. The worst are its only two of transition metals: Ti(NMe2)4 with NH3 is ten million times too slow, for no known reason, and Fe(CO)4 with H2, which changes spin, 20,000 times too fast. Its 20 activation energies are off by 7 kJ/mol (42%), which missed. In that order CCSD(T), which lacks that Ti case, is off by 6%, 16%, elevenfold, eightfold and 21%. Four more cases have no calculated rate. Nearly all the rates are of silanes and germanes, and none is of Mo, W, Ru, Rh or Ir, nor of an exchange between centres, a silylation, an addition to an oxo or a transfer of O.", "In 47 random cases with a rate, most of them small, a separate search from other random starts gave one over ten times higher in 1 (2%), by 300,000 times, and over ten times lower in 2.", "DFT refines only the potential's lowest saddle for a stage, unless that fails. ", "No site's model was checked against a measurement on a surface. So a small difference between two sites may be chance."], "molecules": {"MoCl5": {"spin": "doublet", "reacting_bonds": ["Mo–Cl 2.28 Å, order 1.13"], "charges_e": ["Mo +0.65"], "dipole_D": 1.23, "symmetry_number": 2}, "SiF(OSiH3)3": {"spin": "singlet", "reacting_bonds": ["Si–F 1.58 Å, order 1.22"], "charges_e": ["Si +0.63"], "dipole_D": 2.32, "symmetry_number": 3}, "MoCl4F": {"spin": "doublet", "reacting_bonds": ["Mo–F 1.80 Å, order 0.97"], "charges_e": ["Mo +0.75"], "dipole_D": 0.47, "symmetry_number": 2}, "SiCl(OSiH3)3": {"spin": "singlet", "reacting_bonds": ["Si–Cl 2.06 Å, order 1.12"], "charges_e": ["Si +0.57"], "dipole_D": 0.12, "symmetry_number": 3}}, "reaction_enthalpy_at_298_K_kJ_mol": {"ωB97M-V": 33.7, "PW6B95-D3(BJ)": 44.9, "PBE0-D3(BJ)": 39.0, "r²SCAN-D4": 34.0, "CCSD(T)": 51.2, "range": "17.5 kJ/mol, 43% of their mean size", "signs": "agree"}, "of_which_zero_point_kJ_mol": -1.5, "reaction_entropy_at_298_K_J_mol_K": 8.6, "ωB97M-V_reaction_free_energy_at_1_bar_kJ_mol": {"100 °C": 30.8, "200 °C": 30.3, "300 °C": 30.0, "400 °C": 29.6}, "paths": [{"whole_spin": "doublet", "tries": 200, "path": "The lowest found. A lower one may exist.", "stages": [{"saddle_between": "the reactants' complex and the products' complex, by descents on the potential, whose saddle is like this one", "imaginary_mode_cm-1": "110i", "enthalpy_over_the_free_reactants_at_298_K_kJ_mol": {"ωB97M-V": 73.8, "PW6B95-D3(BJ)": 73.7, "PBE0-D3(BJ)": 79.2, "r²SCAN-D4": 76.4, "range": "5.5 kJ/mol, 7% of their mean size", "signs": "agree"}, "of_which_zero_point_kJ_mol": 2.2, "entropy_at_298_K_J_mol_K": -209.2, "parting": ["Mo–Cl 2.42 Å, order 0.74", "Si–F 1.83 Å, order 0.57"], "forming": ["Mo–F 2.10 Å, order 0.33", "Si–Cl 2.38 Å, order 0.53"], "charge_on_the_first_reactants_atoms_e": 0.13, "spin_on_them": 0.99, "structure_Å": "Mo 0.00 0.00 0.00; Cl -1.19 1.94 -0.03; Cl -1.84 -1.06 -1.15; Cl 1.87 1.18 0.25; Cl 1.26 -1.83 -0.50; Cl -0.64 -0.66 1.97; F 0.16 0.33 -2.07; Si -1.15 -0.16 -3.24; O -1.73 1.34 -3.28; Si -3.26 1.96 -3.24; H -3.14 3.40 -2.89; H -3.90 1.82 -4.57; H -4.07 1.26 -2.21; O 0.03 -0.58 -4.28; Si 1.64 -0.29 -4.47; H 2.00 -0.76 -5.83; H 2.42 -1.05 -3.46; H 1.93 1.16 -4.34; O -2.36 -1.11 -3.82; Si -2.35 -2.25 -5.01; H -3.71 -2.84 -5.05; H -1.36 -3.31 -4.71; H -2.04 -1.64 -6.33"}], "lowest_complexes_found": [{"what": "the reactants' complex", "enthalpy_over_the_free_reactants_at_298_K_kJ_mol": {"ωB97M-V": -35.8, "PW6B95-D3(BJ)": -43.0, "PBE0-D3(BJ)": -31.5, "r²SCAN-D4": -33.6, "range": "11.5 kJ/mol, 32% of their mean size", "signs": "agree"}, "entropy_at_298_K_J_mol_K": -190.9, "parting": ["Mo–Cl 2.33 Å, order 0.98", "Si–F 1.63 Å, order 0.91"], "forming": ["Mo–F 2.39 Å, order 0.15", "Si–Cl 3.51 Å, order 0.03"], "charge_on_the_first_reactants_atoms_e": 0.02, "spin_on_them": 0.99}]}], "rates": {"°C": [100, 200, 300, 400], "log10_rate_constant_cm3_per_molecule_and_s": {"ωB97M-V": [-27.7, -25.4, -23.8, -22.7], "PW6B95-D3(BJ)": [-27.7, -25.3, -23.8, -22.6], "PBE0-D3(BJ)": [-28.5, -26.0, -24.3, -23.1], "r²SCAN-D4": [-28.1, -25.6, -24.0, -22.9], "range": [0.8, 0.7, 0.5, 0.5]}, "ωB97M-V_log10_chance_per_collision": [-18.0, -15.7, -14.2, -13.1], "ωB97M-V_limited_at_300_°C_by": "a saddle", "ωB97M-V_tunnelling_factor_at_the_highest_saddle": [1.0, 1.0, 1.0, 1.0]}, "run_times": ["search over shapes, conformers and spins, with the learned potential OrbMol-v2, 4 runs (6 to 17 atoms): 19 to 50 s each on 4 vCPUs (AMD EPYC, Intel Xeon).", "ωB97X-D3(BJ) relaxations and vibrations, and single points in four functionals, in PySCF, 4 runs (6 to 17 atoms): 846 to 1,621 s each on 16 vCPUs (AMD EPYC).", "search for a reaction's path, with the learned potential OrbMol-v2, 2 runs (23 atoms): 978 to 1,077 s each on 16 vCPUs (AMD EPYC).", "ωB97X-D3(BJ) saddle search and vibrations, and single points in four functionals, in PySCF (23 atoms): 10,698 s on 32 vCPUs (Intel Xeon).", "ωB97X-D3(BJ) relaxation of a complex, its vibrations, and single points in four functionals, in PySCF (23 atoms): 11,926 s on 32 vCPUs (Intel Xeon).", "CCSD(T) in a triple-zeta basis, and MP2 in that and a quadruple-zeta one, in PySCF, 2 runs (6 atoms): 2,445 to 3,134 s each on 16 vCPUs (AMD EPYC).", "CCSD(T) in a triple-zeta basis, and MP2 in that and a quadruple-zeta one, in PySCF, 2 runs (17 atoms): 2,468 to 2,596 s each on 32 vCPUs (AMD EPYC)."]}